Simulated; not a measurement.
{"material": "amorphous Si₁₄Ga₆Te₈₀", "family": "chalcogenide glasses", "design": {"Ge": 0, "As": 0, "Sb": 0, "Si": 14, "Ga": 6, "chalcogens": {"Te": 100}}, "nominal_atomic_percent": {"Si": 14, "Ga": 6, "Te": 80.0}, "method": "One small cell of this glass, which a learned potential quenched from the melt. r²SCAN-D3 in the DFT code relaxed the atoms without spin, in a cell whose volume the potential had set, and HSE06 was run on the result. A gap lies between a cell's highest filled and lowest empty levels at Γ. The gap without tail states leaves about four orbitals per hundred atoms out of each band. The formation energy is from the elements' crystals, with no correction. The quench is many orders of magnitude faster than any real melt's, and the glass has no hydrogen or pores, so a deposited film may be denser or lighter. This composition may crystallise or unmix when it is really melted. In tests r²SCAN-D3 lowered the potential's resting cells by 20 to 75 meV/atom, so the potential's structures are approximate.", "check_against_measurements": "None of these values has been checked against measurements.", "atoms_in_the_cell": {"Ga": 4, "Si": 11, "Te": 62}, "shows_crystalline_order": false, "formation_energy_ev_per_atom": 0.02, "r2scan_gap_ev": 0.252, "r2scan_gap_without_tail_states_ev": 1.102, "hse06_gap_ev": 0.396, "hse06_gap_without_tail_states_ev": 1.467, "relaxation": {"converged": true, "steps": 32, "energy_change_ev": -3.829, "largest_force_left_ev_per_angstrom": 0.057}, "structure_from_the_learned_potential": {"cubic_cell_side_angstrom": 14.08, "positions_angstrom": {"Ga": [[9.534, 11.702, 3.63], [5.415, 13.107, 4.319], [6.512, 11.264, 0.99], [7.793, 5.635, 11.107]], "Si": [[5.685, 11.185, 11.869], [13.92, 7.166, 8.945], [8.523, 1.819, 11.472], [9.38, 10.54, 5.723], [13.08, 4.315, 6.864], [5.813, 6.238, 8.661], [8.358, 8.4, 2.896], [13.004, 11.741, 5.435], [5.567, 0.776, 10.501], [0.112, 8.178, 0.922], [5.614, 8.9, 11.255]], "Te": [[0.642, 1.01, 5.112], [13.609, 6.747, 6.482], [6.03, 8.992, 2.168], [7.463, 13.151, 2.584], [12.537, 4.611, 0.712], [5.24, 5.03, 10.813], [1.192, 3.038, 6.943], [0.635, 12.882, 10.859], [4.006, 2.786, 3.991], [5.527, 5.084, 0.257], [9.415, 4.018, 12.307], [11.609, 13.3, 4.059], [8.308, 6.064, 8.582], [0.734, 5.163, 12.314], [4.849, 4.973, 6.733], [5.283, 1.176, 5.838], [0.565, 12.95, 6.897], [14.005, 2.689, 2.16], [4.22, 11.744, 13.828], [0.788, 9.501, 8.897], [10.718, 0.161, 0.939], [8.455, 8.214, 5.437], [10.068, 9.901, 1.836], [11.801, 3.706, 4.771], [2.557, 7.687, 1.428], [7.735, 7.975, 12.279], [6.49, 1.127, 12.836], [9.219, 4.067, 5.705], [3.116, 12.648, 3.154], [10.796, 9.662, 10.246], [8.436, 1.869, 4.186], [11.984, 10.301, 12.632], [11.599, 10.245, 6.902], [9.633, 2.609, 1.766], [13.531, 0.532, 0.533], [10.537, 0.286, 11.748], [8.924, 6.058, 2.101], [11.56, 6.917, 9.913], [6.415, 5.1, 2.876], [2.29, 6.11, 3.683], [7.468, 1.789, 9.158], [7.974, 11.462, 12.872], [3.975, 1.343, 1.603], [13.435, 7.756, 12.628], [10.698, 13.164, 9.223], [3.21, 3.622, 0.116], [0.036, 9.824, 4.092], [11.232, 1.241, 7.606], [13.869, 10.653, 1.351], [1.485, 5.37, 9.646], [5.694, 11.089, 5.929], [11.745, 3.703, 8.939], [5.292, 8.718, 8.726], [2.847, 10.347, 4.763], [3.513, 7.857, 12.139], [2.013, 10.35, 11.307], [2.115, 0.612, 12.252], [5.168, 12.468, 9.757], [3.812, 7.349, 5.632], [3.343, 1.902, 10.094], [8.027, 12.033, 7.196], [12.735, 6.764, 2.441]]}}, "structure_relaxed_by_dft": {"cubic_cell_side_angstrom": 14.08, "positions_angstrom": {"Ga": [[9.453, 11.823, 3.938], [5.622, 13.164, 4.74], [6.471, 11.292, 1.215], [7.738, 5.306, 10.758]], "Si": [[5.642, 10.906, 12.165], [13.905, 7.406, 8.701], [8.506, 1.563, 11.395], [9.284, 10.584, 5.991], [13.573, 4.308, 6.927], [6.019, 6.257, 8.35], [8.284, 8.534, 3.111], [12.862, 11.95, 5.371], [5.498, 0.453, 10.654], [0.023, 7.828, 0.848], [5.525, 8.63, 11.433]], "Te": [[1.659, 1.244, 5.291], [13.51, 6.782, 6.274], [5.935, 9.239, 2.653], [7.46, 13.232, 2.794], [12.728, 4.347, 0.733], [5.244, 4.604, 10.115], [1.735, 3.236, 7.377], [0.352, 12.52, 10.972], [4.133, 2.867, 4.286], [5.217, 5.335, 13.441], [9.511, 3.784, 11.961], [11.392, 13.583, 4.205], [8.489, 5.858, 8.329], [0.5, 4.756, 12.155], [5.417, 5.84, 5.944], [5.736, 1.361, 6.008], [0.24, 13.357, 6.909], [14.075, 2.075, 1.726], [4.18, 11.661, 14.076], [1.108, 9.548, 8.499], [10.179, 0.366, 0.815], [8.654, 8.146, 5.586], [10.213, 9.93, 2.285], [12.809, 3.099, 4.882], [2.441, 7.422, 1.657], [7.549, 7.432, 12.375], [6.537, 0.991, 12.89], [10.418, 4.534, 4.903], [3.276, 12.86, 3.537], [11.501, 10.255, 10.36], [8.723, 2.551, 4.087], [11.382, 10.083, 13.132], [11.678, 10.257, 6.793], [8.953, 2.78, 1.318], [12.62, 1.021, 13.659], [10.347, 13.875, 11.628], [8.592, 6.278, 1.954], [11.517, 7.573, 9.619], [5.954, 5.541, 2.093], [1.996, 5.605, 3.697], [7.38, 1.317, 9.16], [7.953, 11.158, 13.143], [4.503, 1.664, 1.753], [13.207, 7.091, 12.625], [11.736, 13.988, 9.074], [3.05, 3.483, 0.309], [0.281, 10.35, 4.033], [10.563, 2.079, 7.916], [13.916, 10.335, 0.344], [1.532, 5.729, 9.64], [5.89, 11.02, 6.153], [12.123, 4.044, 9.029], [5.25, 8.602, 8.909], [2.543, 11.017, 5.45], [3.524, 7.562, 12.571], [1.335, 9.9, 11.306], [1.852, 0.358, 12.192], [4.966, 12.138, 10.063], [2.776, 6.864, 6.018], [3.286, 1.638, 10.233], [7.99, 11.773, 7.778], [12.492, 6.609, 2.416]]}}, "run_times": ["a learned potential's quench at 0.5 K/ps in LAMMPS, 4 melts to a run, 4 runs (400 atoms): 4,677 to 5,269 s each on 4 vCPUs (AMD EPYC).", "a learned potential's quench of 6 small cells in LAMMPS (78 atoms): 196 s on 4 vCPUs (AMD EPYC).", "r²SCAN-D3 relaxation, 6 runs (77 to 81 atoms): 184 to 1,385 s each on 16 vCPUs (AMD EPYC, Intel Xeon).", "r²SCAN-D3 single point, 6 runs (77 to 81 atoms): 8 to 18 s each on 16 vCPUs (AMD EPYC, Intel Xeon).", "HSE06 single point, 6 runs (77 to 81 atoms): 42 to 96 s each on 16 vCPUs (AMD EPYC, Intel Xeon)."]}